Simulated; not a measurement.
{"material": "F-43m InP(100) on I4₁/amd BaCu₂O₂(001)", "family": "junctions of semiconductors and insulators", "design": {"substrate": "BaCu2O2", "film": "InP", "fit": 1}, "method": "One abrupt interface between two stoichiometric slabs in vacuum, at 0 K, with the film strained to the substrate. Indices are on the axes of each space group's standard setting. Each crystal was relaxed beforehand in r²SCAN+rVV10 in VASP. The learned potential PET-MAD ranked its faces and endings, and with D3 chose the arrangement, and but for magnetic metals and some other magnets set the film's thinning and inner displacements and each slab's far face, which DFT holds as they are. r²SCAN+rVV10 in our DFT code (PAW, 480 eV, dipole correction) relaxed up to 6 Å on each side of the interface, and the same atoms of each slab alone, for up to three pairs of endings. The values are those of the pair with the highest work of separation less the cost of its two cuts, which is the potential's less what the bare slabs gain in DFT. Band edges are those of the unstrained bulk crystals in HSE06, plus any spin–orbit shift from r²SCAN in VASP, lined up by the atoms' potentials in each slab's middle, and followed to the interface along any field there.", "check_against_measurements": {"summary": "The valence offsets were compared with published measurements on 103 pairs, whatever face was measured, and the conduction offsets on 40, many of them derived from measured gaps. They were 0.91 and 0.93 eV off (root mean square). Half of the valence offsets were within 0.38 eV, but 19 missed by over 1 eV, and the worst by 3.9 eV. Sorted afterwards, those with a face that is said to be made neutral by a partly filled plane, or with a warning of a field, did no better than predicting no change, and those with a gap of over 6 eV were about 1.2 eV off. The work and the dipole are unchecked. About a fifth of the library was added after this comparison: most of its magnets, ordered alloys and semimetals, every crystal of over 24 atoms, and those with Pr, Nd or a noble gas.", "properties": {"valence offset": {"bar": "missed, with a mean error in a change of 0.92 eV, against a bar of 0.35 and 1.76 for predicting no change", "least_change_taken_as_resolved": "0.95 eV"}, "conduction offset": {"bar": "missed, with a mean error in a change of 0.70 eV, against a bar of 0.35 and 1.42 for predicting no change", "least_change_taken_as_resolved": "0.95 eV"}}}, "known_limit": "Our DFT code often warns that a k-mesh, which is shifted off Γ, lacks the crystal's symmetry. For 107 bulk crystals with that warning, the HSE06 gaps were within 0.1 eV of VASP's. Its effect on the slabs is untested.", "warnings": ["Nothing tests how far the two crystals would react in time, or whether this interface could be grown. Other faces, endings or oxygen contents can give very different values."], "caution": "Some of these results are doubtful; see the notes after them.", "substrate": {"formula": "BaCu2O2", "space_group": "I4_1/amd", "lattice_lengths_A": [5.693, 5.693, 10.027], "face": "(001)", "cells_in_the_ending": 1, "outer_planes_before_relaxing": "Cu, BaO₂ at 1.3 Å, Cu₂ at 2.5 Å (the cut goes through a plane of Cu₂, and leaves it partly filled, with Cu)", "on_the_relaxed_bare_face": "each element's outermost atom lies at a depth of 0.0 Å for Ba, 0.0 Å for O and 0.0 Å for Cu", "hse06_gap_eV": 2.58, "r2scan_rvv10_gap_without_spin_orbit_coupling_eV": 1.58, "spin_orbit_coupling_included": true, "bare_ionisation_energy_eV": 4.19, "bare_electron_affinity_eV": 1.6}, "film": {"formula": "InP", "space_group": "F-43m", "lattice_lengths_A": [5.886, 5.886, 5.886], "face": "(100)", "cells_in_the_ending": 2, "outer_planes_before_relaxing": "P, In₂ at 1.5 Å, P₂ at 2.9 Å", "on_the_relaxed_bare_face": "each element's outermost atom lies at a depth of 0.0 Å for P and 1.8 Å for In", "note": "The lattice lengths are the unstrained crystal's, and the bare levels the strained film's.", "hse06_gap_eV": 1.38, "r2scan_rvv10_gap_without_spin_orbit_coupling_eV": 1.06, "spin_orbit_coupling_included": true, "bare_ionisation_energy_eV": 6.57, "bare_electron_affinity_eV": 5.19}, "fit": "2 cells of InP(100) on 1 of BaCu₂O₂(001), with [001] along [100], in 32.4 Å² and 72 atoms; the film is strained by −3.3% and −3.3% in the plane and +3.8% along its normal", "values": {"valence_offset_eV": 0.98, "conduction_offset_eV": -0.23, "work_of_separation_J_per_m2": 2.15, "shortest_distance_across_A": 1.62, "interface_dipole_eV": 3.36, "alignment": "straddling (type I), with the lower conduction edge in InP and the higher valence edge in InP"}, "standard_errors": {"work_of_separation_J_per_m2": 0.23, "valence_offset_eV": 0.05, "conduction_offset_eV": 0.05, "interface_dipole_eV": 0.76, "shortest_distance_across_A": 0.28}, "definitions": {"valence_offset_eV": "The film's valence edge less the substrate's.", "conduction_offset_eV": "The film's conduction edge less the substrate's.", "work_of_separation_J_per_m2": "The energy to part the interface into two relaxed slabs, with the film still strained.", "shortest_distance_across_A": "The shortest distance between an atom of the substrate and one of the film.", "interface_dipole_eV": "How far joining raises the film's levels against the substrate's, from where a common vacuum level puts them.", "standard_errors": "Rough allowances for tied endings, a field in a slab, charge in r²SCAN's bands or a semimetal's gap on the k-mesh. They aren't statistical, and leave out the method's own error."}, "search": ["the learned potential PET-MAD, with D3's dispersion, relaxed 32 placings of 2 pairs of endings, and has a work of separation of 2.03 J/m² for this one", "BaCu₂O₂ ends, before relaxing and in one cell of its face, in Cu, BaO₂ at 1.3 Å, Cu₂ at 2.5 Å (the cut goes through a plane of Cu₂, and leaves it partly filled, with Cu)", "InP(100) is made neutral by a partly filled outer plane, and ends, before relaxing and in 2 cells of its face, in P, In₂ at 1.5 Å, P₂ at 2.9 Å"], "other_endings": ["in the same DFT with InP ending in In, P₂ at 1.5 Å, In₂ at 2.9 Å, which ranks 0.11 J/m² behind: valence offset +1.07 eV, conduction offset −0.13 eV, dipole +1.84 eV and work of separation 1.70 J/m², with a bare ionisation energy of 4.95 eV for InP and In–O nearest across (its joined cell's furthest atom, of Cu, moved 1.61 Å; less sure, for a rearranged joined cell and a rearranged bare slab)", "another pair of endings ties with the first, in this ranking or in the potential's alone, so its values could have come first"], "bonding": "shortest distance across 1.62 Å (P–O, the film's atom first); contacts within 1.17 times their covalent radii and 0.7 Å of both atoms' shortest: P–O 3.1 per nm² at 1.62 Å, P–Cu 3.1 per nm² at 2.27 Å, In–Cu 6.2 per nm² at 2.62–2.66 Å", "structure": {"cell_A": [[5.693, 0.0, 0.0], [0.0, 5.693, 0.0], [0.0, 0.0, 57.6]], "symbols": "Cu O Ba O Cu Cu O Ba O Cu Cu O Ba O Cu Cu O Ba O Cu Cu O Ba O Cu Cu O Ba O Cu Cu O Ba O Cu Cu O Ba O Cu P In In P P In In P P In In P P In In P P In In P P In In P P In In P P In In P", "substrate_atoms": 40, "positions_from_the_learned_potential_A": [[5.68, 1.82, 6.88], [5.66, 0.02, 6.85], [2.85, 5.62, 6.82], [2.84, 2.89, 7.23], [4.2, 2.9, 8.43], [1.48, 2.89, 8.42], [5.69, 2.95, 9.49], [5.69, 0.01, 9.46], [2.84, 0.01, 9.53], [2.84, 4.25, 10.68], [2.85, 1.44, 10.69], [2.85, 2.85, 11.89], [0.0, 2.85, 12.0], [5.69, 5.69, 12.1], [1.42, 0.0, 13.25], [4.27, 0.0, 13.25], [2.85, 0.0, 14.4], [2.85, 2.85, 14.5], [5.69, 2.85, 14.61], [0.0, 1.42, 15.76], [0.0, 4.27, 15.76], [0.0, 0.0, 16.91], [2.85, 0.0, 17.01], [2.85, 2.85, 17.11], [4.27, 2.85, 18.26], [1.42, 2.85, 18.26], [0.0, 2.85, 19.41], [0.0, 0.0, 19.52], [2.85, 5.69, 19.62], [2.85, 4.29, 20.82], [2.85, 1.41, 20.81], [2.85, 2.85, 21.96], [5.68, 2.85, 22.03], [0.07, 0.0, 22.02], [1.55, 0.02, 23.06], [4.29, 5.69, 23.09], [2.92, 5.68, 24.26], [2.71, 2.96, 24.63], [0.1, 2.51, 24.64], [3.92, 0.25, 25.98], [3.15, 5.21, 50.78], [4.29, 0.61, 48.93], [2.05, 4.06, 48.95], [3.17, 2.34, 47.46], [0.32, 5.17, 47.46], [4.6, 3.74, 45.91], [1.73, 0.92, 45.92], [3.17, 5.17, 44.39], [0.32, 2.33, 44.39], [4.59, 0.9, 42.86], [1.74, 3.75, 42.86], [3.17, 2.33, 41.34], [0.32, 5.17, 41.34], [4.59, 3.75, 39.81], [1.74, 0.9, 39.81], [3.17, 5.17, 38.28], [0.32, 2.33, 38.28], [4.59, 0.9, 36.76], [1.74, 3.75, 36.76], [3.17, 2.33, 35.23], [0.32, 5.17, 35.23], [4.59, 3.75, 33.7], [1.74, 0.9, 33.7], [3.17, 5.17, 32.18], [0.32, 2.33, 32.18], [4.59, 0.93, 30.62], [1.75, 3.73, 30.66], [3.14, 2.33, 29.1], [0.34, 5.16, 29.15], [4.44, 3.95, 27.6], [1.86, 0.72, 27.54], [5.48, 1.89, 26.1]], "relaxed_positions_A": [[5.68, 1.82, 6.88], [5.66, 0.02, 6.85], [2.85, 5.62, 6.82], [2.84, 2.89, 7.23], [4.2, 2.9, 8.43], [1.48, 2.89, 8.42], [5.69, 2.95, 9.49], [5.69, 0.01, 9.46], [2.84, 0.01, 9.53], [2.84, 4.25, 10.68], [2.85, 1.44, 10.69], [2.85, 2.85, 11.89], [0.0, 2.85, 12.0], [5.69, 5.69, 12.1], [1.42, 0.0, 13.25], [4.27, 0.0, 13.25], [2.85, 0.0, 14.4], [2.85, 2.85, 14.5], [5.69, 2.85, 14.61], [0.0, 1.42, 15.76], [0.0, 4.27, 15.76], [0.0, 0.0, 16.91], [2.85, 0.0, 17.01], [2.85, 2.85, 17.11], [4.27, 2.85, 18.26], [1.42, 2.85, 18.26], [0.0, 2.85, 19.41], [0.0, 0.0, 19.52], [2.85, 5.69, 19.62], [2.85, 4.29, 20.81], [2.84, 1.41, 20.81], [2.84, 2.85, 21.95], [5.67, 2.86, 22.02], [0.06, 0.01, 22.04], [1.55, 0.02, 23.08], [4.3, 5.7, 23.11], [2.92, 5.7, 24.27], [2.72, 2.96, 24.62], [0.11, 2.49, 24.61], [3.93, 0.23, 25.99], [3.14, 5.21, 50.79], [4.29, 0.6, 48.94], [2.04, 4.05, 48.96], [3.16, 2.33, 47.47], [0.32, 5.16, 47.47], [4.6, 3.73, 45.92], [1.73, 0.91, 45.92], [3.16, 5.17, 44.4], [0.31, 2.32, 44.4], [4.58, 0.9, 42.87], [1.74, 3.74, 42.87], [3.16, 2.32, 41.34], [0.31, 5.17, 41.34], [4.58, 3.74, 39.81], [1.74, 0.9, 39.81], [3.16, 5.17, 38.29], [0.31, 2.32, 38.29], [4.58, 0.9, 36.76], [1.74, 3.74, 36.76], [3.16, 2.32, 35.23], [0.31, 5.17, 35.23], [4.58, 3.74, 33.71], [1.74, 0.9, 33.71], [3.16, 5.17, 32.18], [0.31, 2.32, 32.18], [4.58, 0.92, 30.63], [1.74, 3.72, 30.67], [3.13, 2.33, 29.09], [0.34, 5.15, 29.15], [4.46, 3.92, 27.6], [1.84, 0.72, 27.55], [5.48, 1.89, 26.08]], "largest_force_eV_per_A": 0.016}, "notes_on_the_results": {"warnings": ["BaCu₂O₂'s bare levels, and so the dipole, are those of its partly filled plane, and may be far from a real surface's. So may the line-up, where the crystals hardly bond.", "The slab of InP carries a field, by which its levels are put 0.25 eV higher at the interface than in its middle. The values are less sure for that.", "Alone, the slab of InP has states deep in its gap, as a face that isn't fully reconstructed does. Its bare levels, the dipole and the work may therefore be far from a real surface's, and so may the line-up where the crystals hardly bond.", "The joined cell has rearranged, moving an atom of Cu in BaCu₂O₂ by 2.4 Å, and another search could end elsewhere.", "The crystals have begun to react or mix, and the values include that. These atoms have lost at least half of their shortest bonds to their own crystal, and are bonded to the other: 1 O of BaCu₂O₂ (from Cu to P).", "Alone, the slab of BaCu₂O₂ has rearranged, moving an atom of Cu by 1.2 Å. Its bare levels are that slab's, and the work is measured against it."]}, "run_times": ["structure search with the learned potential PET-MAD and D3 (72 atoms): 129 s on 16 vCPUs (Intel Xeon).", "r²SCAN+rVV10 potentials and edges of a bulk crystal in our DFT code, 2 runs (2 to 10 atoms): 6 to 13 s each on 16 vCPUs (AMD EPYC, Intel Xeon).", "HSE06 band edges of a bulk crystal in our DFT code, 2 runs (2 to 10 atoms): 7 to 19 s each on 16 vCPUs (AMD EPYC, Intel Xeon).", "r²SCAN+rVV10 relaxation of a slab in our DFT code, 5 runs (32 to 72 atoms): 60 to 225 s each on 16 vCPUs (AMD EPYC).", "r²SCAN+rVV10 single point of a slab in our DFT code, 5 runs (32 to 72 atoms): 26 to 93 s each on 16 vCPUs (AMD EPYC)."]}